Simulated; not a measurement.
{"material": "P-3m1 MgCl₂(0001) on F-43m BN(110)", "family": "junctions of semiconductors and insulators", "design": {"substrate": "BN F-43m", "film": "MgCl2", "fit": 1}, "method": "One abrupt interface between two stoichiometric slabs in vacuum, at 0 K, with the film strained to the substrate. Indices are on the axes of each space group's standard setting. Each crystal was relaxed beforehand in r²SCAN+rVV10 in VASP. The learned potential PET-MAD ranked its faces and endings, and with D3 chose the arrangement, and but for magnetic metals and some other magnets set the film's thinning and inner displacements and each slab's far face, which DFT holds as they are. r²SCAN+rVV10 in our DFT code (PAW, 480 eV, dipole correction) relaxed up to 6 Å on each side of the interface, and the same atoms of each slab alone, for up to three pairs of endings. The values are those of the pair with the highest work of separation less the cost of its two cuts, which is the potential's less what the bare slabs gain in DFT. Band edges are those of the unstrained bulk crystals in HSE06, plus any spin–orbit shift from r²SCAN in VASP, lined up by the atoms' potentials in each slab's middle, and followed to the interface along any field there.", "check_against_measurements": {"summary": "The valence offsets were compared with published measurements on 103 pairs, whatever face was measured, and the conduction offsets on 40, many of them derived from measured gaps. They were 0.91 and 0.93 eV off (root mean square). Half of the valence offsets were within 0.38 eV, but 19 missed by over 1 eV, and the worst by 3.9 eV. Sorted afterwards, those with a face that is said to be made neutral by a partly filled plane, or with a warning of a field, did no better than predicting no change, and those with a gap of over 6 eV were about 1.2 eV off. The work and the dipole are unchecked. About a fifth of the library was added after this comparison: most of its magnets, ordered alloys and semimetals, every crystal of over 24 atoms, and those with Pr, Nd or a noble gas.", "properties": {"valence offset": {"bar": "missed, with a mean error in a change of 0.92 eV, against a bar of 0.35 and 1.76 for predicting no change", "least_change_taken_as_resolved": "0.95 eV"}, "conduction offset": {"bar": "missed, with a mean error in a change of 0.70 eV, against a bar of 0.35 and 1.42 for predicting no change", "least_change_taken_as_resolved": "0.95 eV"}}}, "known_limit": "Our DFT code often warns that a k-mesh, which is shifted off Γ, lacks the crystal's symmetry. For 107 bulk crystals with that warning, the HSE06 gaps were within 0.1 eV of VASP's. Its effect on the slabs is untested.", "warnings": ["Nothing tests how far the two crystals would react in time, or whether this interface could be grown. Other faces, endings or oxygen contents can give very different values."], "substrate": {"formula": "BN", "space_group": "F-43m", "lattice_lengths_A": [3.611, 3.611, 3.611], "face": "(110)", "cells_in_the_ending": 1, "outer_planes_before_relaxing": "BN, BN at 1.3 Å, BN at 2.6 Å", "on_the_relaxed_bare_face": "each element's outermost atom lies at a depth of 0.0 Å for N and 0.2 Å for B", "hse06_gap_eV": 5.79, "r2scan_rvv10_gap_without_spin_orbit_coupling_eV": 4.96, "spin_orbit_coupling_included": false, "bare_ionisation_energy_eV": 7.96, "bare_electron_affinity_eV": 2.17}, "film": {"formula": "MgCl2", "space_group": "P-3m1", "lattice_lengths_A": [3.615, 3.615, 5.845], "face": "(0001)", "cells_in_the_ending": 1, "outer_planes_before_relaxing": "Cl, Mg at 1.4 Å, Cl at 2.7 Å", "on_the_relaxed_bare_face": "each element's outermost atom lies at a depth of 0.0 Å for Cl and 1.4 Å for Mg", "note": "The lattice lengths are the unstrained crystal's, and the bare levels the strained film's.", "hse06_gap_eV": 7.0, "r2scan_rvv10_gap_without_spin_orbit_coupling_eV": 6.38, "spin_orbit_coupling_included": false, "bare_ionisation_energy_eV": 8.96, "bare_electron_affinity_eV": 1.96}, "fit": "4 cells of MgCl₂(0001) on 5 of BN(110), with [11-20] along [001], in 46.1 Å² and 158 atoms; the film is strained by +1.9% and −0.1% in the plane and −0.4% along its normal", "values": {"valence_offset_eV": -1.01, "conduction_offset_eV": 0.2, "work_of_separation_J_per_m2": 0.23, "shortest_distance_across_A": 3.31, "interface_dipole_eV": -0.01, "alignment": "straddling (type I), with the lower conduction edge in BN and the higher valence edge in BN"}, "standard_errors": {}, "definitions": {"valence_offset_eV": "The film's valence edge less the substrate's.", "conduction_offset_eV": "The film's conduction edge less the substrate's.", "work_of_separation_J_per_m2": "The energy to part the interface into two relaxed slabs, with the film still strained.", "shortest_distance_across_A": "The shortest distance between an atom of the substrate and one of the film.", "interface_dipole_eV": "How far joining raises the film's levels against the substrate's, from where a common vacuum level puts them."}, "search": ["the learned potential PET-MAD, with D3's dispersion, relaxed 32 placings, and has a work of separation of 0.23 J/m² for this one", "BN ends, before relaxing and in one cell of its face, in BN, BN at 1.3 Å, BN at 2.6 Å", "MgCl₂ ends, before relaxing and in one cell of its face, in Cl, Mg at 1.4 Å, Cl at 2.7 Å"], "other_endings": [], "bonding": "shortest distance across 3.31 Å (Cl–N, the film's atom first); contacts within 1.17 times their covalent radii and 0.7 Å of both atoms' shortest: none", "structure": {"cell_A": [[0.0, 3.611, 0.0], [-12.765, 0.0, 0.0], [0.0, 0.0, 50.4]], "symbols": "B N B N B N B N B N B N B N B N B N B N B N B N B N B N B N B N B N B N B N B N B N B N B N B N B N B N B N B N B N B N B N B N B N B N B N B N B N B N B N B N B N B N B N B N B N B N B N B N B N B N B N B N B N B N B N Cl Mg Cl Cl Mg Cl Cl Mg Cl Cl Mg Cl Cl Mg Cl Cl Mg Cl Cl Mg Cl Cl Mg Cl Cl Mg Cl Cl Mg Cl Cl Mg Cl Cl Mg Cl Cl Mg Cl Cl Mg Cl Cl Mg Cl Cl Mg Cl", "substrate_atoms": 110, "positions_from_the_learned_potential_A": [[-10.21, 3.42, 7.44], [-8.94, 2.76, 7.22], [-8.94, 1.8, 8.45], [-10.21, 0.92, 8.46], [-10.21, 3.61, 9.79], [-8.94, 2.71, 9.77], [-8.94, 1.81, 11.04], [-10.21, 0.9, 11.04], [-10.21, 3.61, 12.32], [-8.94, 2.71, 12.32], [-8.94, 1.81, 13.59], [-10.21, 0.9, 13.59], [-10.21, 0.0, 14.87], [-8.94, 2.71, 14.87], [-8.94, 1.81, 16.14], [-10.21, 0.9, 16.14], [-10.21, 3.61, 17.4], [-8.94, 2.71, 17.41], [-8.94, 1.8, 18.73], [-10.21, 0.92, 18.72], [-10.21, 3.42, 19.74], [-8.94, 2.76, 19.95], [-7.66, 3.42, 7.44], [-6.38, 2.76, 7.22], [-6.38, 1.8, 8.45], [-7.66, 0.92, 8.46], [-7.66, 3.61, 9.79], [-6.38, 2.71, 9.77], [-6.38, 1.81, 11.04], [-7.66, 0.9, 11.04], [-7.66, 3.61, 12.32], [-6.38, 2.71, 12.32], [-6.38, 1.81, 13.59], [-7.66, 0.9, 13.59], [-7.66, 0.0, 14.87], [-6.38, 2.71, 14.87], [-6.38, 1.81, 16.14], [-7.66, 0.9, 16.14], [-7.66, 3.61, 17.4], [-6.38, 2.71, 17.41], [-6.38, 1.8, 18.73], [-7.66, 0.92, 18.72], [-7.66, 3.42, 19.74], [-6.39, 2.77, 19.95], [-5.11, 3.42, 7.44], [-3.83, 2.76, 7.22], [-3.83, 1.8, 8.45], [-5.11, 0.92, 8.46], [-5.11, 3.61, 9.79], [-3.83, 2.71, 9.77], [-3.83, 1.81, 11.04], [-5.11, 0.9, 11.04], [-5.11, 3.61, 12.32], [-3.83, 2.71, 12.32], [-3.83, 1.81, 13.59], [-5.11, 0.9, 13.59], [-5.11, 0.0, 14.87], [-3.83, 2.71, 14.87], [-3.83, 1.81, 16.14], [-5.11, 0.9, 16.14], [-5.11, 3.61, 17.4], [-3.83, 2.71, 17.41], [-3.83, 1.8, 18.74], [-5.11, 0.92, 18.72], [-5.11, 3.42, 19.75], [-3.83, 2.76, 19.96], [-2.55, 3.42, 7.44], [-1.28, 2.76, 7.22], [-1.28, 1.8, 8.45], [-2.55, 0.92, 8.46], [-2.55, 3.61, 9.79], [-1.28, 2.71, 9.77], [-1.28, 1.81, 11.04], [-2.55, 0.9, 11.04], [-2.55, 3.61, 12.32], [-1.28, 2.71, 12.32], [-1.28, 1.81, 13.59], [-2.55, 0.9, 13.59], [-2.55, 0.0, 14.87], [-1.28, 2.71, 14.87], [-1.28, 1.81, 16.14], [-2.55, 0.9, 16.14], [-2.55, 3.61, 17.4], [-1.28, 2.71, 17.42], [-1.28, 1.8, 18.74], [-2.55, 0.92, 18.73], [-2.55, 3.42, 19.75], [-1.28, 2.76, 19.97], [-0.0, 3.42, 7.44], [-11.49, 2.76, 7.22], [-11.49, 1.8, 8.45], [-0.0, 0.92, 8.46], [-12.76, 3.61, 9.79], [-11.49, 2.71, 9.77], [-11.49, 1.81, 11.04], [-12.77, 0.9, 11.04], [0.0, 3.61, 12.32], [-11.49, 2.71, 12.32], [-11.49, 1.81, 13.59], [-12.77, 0.9, 13.59], [-12.77, 0.0, 14.87], [-11.49, 2.71, 14.87], [-11.49, 1.81, 16.14], [0.0, 0.9, 16.14], [-0.0, 3.61, 17.4], [-11.49, 2.7, 17.41], [-11.49, 1.8, 18.74], [-0.0, 0.92, 18.72], [-12.77, 3.42, 19.75], [-11.49, 2.77, 19.95], [-0.35, 0.31, 43.18], [-1.42, 2.12, 41.81], [-12.06, 2.12, 40.46], [-0.37, 0.31, 37.37], [-1.44, 2.12, 36.02], [-12.08, 2.12, 34.66], [-0.37, 0.31, 31.55], [-1.44, 2.12, 30.19], [-12.08, 2.12, 28.84], [-0.43, 0.32, 25.76], [-1.48, 2.13, 24.39], [-12.11, 2.12, 23.06], [-9.92, 2.12, 43.18], [-10.99, 0.31, 41.81], [-8.86, 0.31, 40.46], [-9.94, 2.12, 37.37], [-11.01, 0.31, 36.02], [-8.88, 0.31, 34.66], [-9.94, 2.12, 31.55], [-11.01, 0.31, 30.19], [-8.88, 0.31, 28.84], [-9.98, 2.13, 25.77], [-11.06, 0.32, 24.43], [-8.92, 0.34, 23.06], [-6.73, 0.31, 43.18], [-7.8, 2.12, 41.81], [-5.67, 2.12, 40.46], [-6.75, 0.31, 37.37], [-7.82, 2.12, 36.02], [-5.69, 2.12, 34.66], [-6.75, 0.31, 31.55], [-7.82, 2.12, 30.19], [-5.69, 2.12, 28.84], [-6.79, 0.32, 25.78], [-7.85, 2.14, 24.43], [-5.72, 2.12, 23.07], [-3.54, 2.12, 43.18], [-4.61, 0.31, 41.81], [-2.48, 0.31, 40.46], [-3.56, 2.12, 37.37], [-4.63, 0.31, 36.02], [-2.5, 0.31, 34.66], [-3.56, 2.12, 31.55], [-4.63, 0.31, 30.19], [-2.5, 0.31, 28.84], [-3.58, 2.13, 25.76], [-4.67, 0.32, 24.43], [-2.55, 0.34, 23.02]], "relaxed_positions_A": [[-10.21, 3.42, 7.44], [-8.94, 2.76, 7.22], [-8.94, 1.8, 8.45], [-10.21, 0.92, 8.46], [-10.21, 3.61, 9.79], [-8.94, 2.71, 9.77], [-8.94, 1.81, 11.04], [-10.21, 0.9, 11.04], [-10.21, 3.61, 12.32], [-8.94, 2.71, 12.32], [-8.94, 1.81, 13.59], [-10.21, 0.9, 13.59], [-10.21, 0.0, 14.87], [-8.94, 2.71, 14.87], [-8.94, 1.81, 16.14], [-10.21, 0.9, 16.14], [-10.21, 3.6, 17.4], [-8.93, 2.7, 17.41], [-8.94, 1.79, 18.75], [-10.21, 0.91, 18.72], [-10.21, 3.42, 19.75], [-8.94, 2.75, 19.96], [-7.66, 3.42, 7.44], [-6.38, 2.76, 7.22], [-6.38, 1.8, 8.45], [-7.66, 0.92, 8.46], [-7.66, 3.61, 9.79], [-6.38, 2.71, 9.77], [-6.38, 1.81, 11.04], [-7.66, 0.9, 11.04], [-7.66, 3.61, 12.32], [-6.38, 2.71, 12.32], [-6.38, 1.81, 13.59], [-7.66, 0.9, 13.59], [-7.66, 0.0, 14.87], [-6.38, 2.71, 14.87], [-6.38, 1.81, 16.14], [-7.66, 0.9, 16.14], [-7.66, 3.6, 17.41], [-6.38, 2.7, 17.42], [-6.38, 1.79, 18.75], [-7.66, 0.92, 18.73], [-7.66, 3.42, 19.76], [-6.39, 2.76, 19.96], [-5.11, 3.42, 7.44], [-3.83, 2.76, 7.22], [-3.83, 1.8, 8.45], [-5.11, 0.92, 8.46], [-5.11, 3.61, 9.79], [-3.83, 2.71, 9.77], [-3.83, 1.81, 11.04], [-5.11, 0.9, 11.04], [-5.11, 3.61, 12.32], [-3.83, 2.71, 12.32], [-3.83, 1.81, 13.59], [-5.11, 0.9, 13.59], [-5.11, 0.0, 14.87], [-3.83, 2.71, 14.87], [-3.83, 1.81, 16.14], [-5.11, 0.9, 16.14], [-5.11, 3.6, 17.4], [-3.83, 2.7, 17.42], [-3.83, 1.79, 18.75], [-5.11, 0.91, 18.73], [-5.11, 3.42, 19.76], [-3.83, 2.76, 19.97], [-2.55, 3.42, 7.44], [-1.28, 2.76, 7.22], [-1.28, 1.8, 8.45], [-2.55, 0.92, 8.46], [-2.55, 3.61, 9.79], [-1.28, 2.71, 9.77], [-1.28, 1.81, 11.04], [-2.55, 0.9, 11.04], [-2.55, 3.61, 12.32], [-1.28, 2.71, 12.32], [-1.28, 1.81, 13.59], [-2.55, 0.9, 13.59], [-2.55, 0.0, 14.87], [-1.28, 2.71, 14.87], [-1.28, 1.81, 16.14], [-2.55, 0.9, 16.14], [-2.55, 3.6, 17.41], [-1.27, 2.7, 17.42], [-1.28, 1.79, 18.75], [-2.55, 0.92, 18.73], [-2.55, 3.42, 19.76], [-1.28, 2.75, 19.97], [-0.0, 3.42, 7.44], [-11.49, 2.76, 7.22], [-11.49, 1.8, 8.45], [-0.0, 0.92, 8.46], [-12.76, 3.61, 9.79], [-11.49, 2.71, 9.77], [-11.49, 1.81, 11.04], [-12.77, 0.9, 11.04], [0.0, 3.61, 12.32], [-11.49, 2.71, 12.32], [-11.49, 1.81, 13.59], [-12.77, 0.9, 13.59], [-12.77, 0.0, 14.87], [-11.49, 2.71, 14.87], [-11.49, 1.81, 16.14], [0.0, 0.9, 16.14], [0.0, 3.6, 17.4], [-11.49, 2.7, 17.42], [-11.49, 1.79, 18.75], [-0.0, 0.91, 18.73], [-12.77, 3.42, 19.75], [-11.49, 2.76, 19.96], [-0.36, 0.33, 43.23], [-1.42, 2.13, 41.86], [-12.06, 2.13, 40.51], [-0.38, 0.33, 37.42], [-1.44, 2.13, 36.07], [-12.08, 2.13, 34.72], [-0.38, 0.33, 31.6], [-1.44, 2.13, 30.25], [-12.08, 2.13, 28.89], [-0.42, 0.33, 25.85], [-1.48, 2.14, 24.47], [-12.12, 2.12, 23.14], [-9.93, 2.13, 43.23], [-11.0, 0.33, 41.86], [-8.87, 0.32, 40.51], [-9.95, 2.13, 37.42], [-11.02, 0.33, 36.07], [-8.89, 0.33, 34.72], [-9.95, 2.13, 31.6], [-11.02, 0.33, 30.25], [-8.89, 0.33, 28.89], [-9.98, 2.14, 25.85], [-11.06, 0.33, 24.5], [-8.93, 0.35, 23.13], [-6.74, 0.33, 43.23], [-7.81, 2.13, 41.86], [-5.68, 2.13, 40.51], [-6.76, 0.33, 37.42], [-7.82, 2.13, 36.07], [-5.7, 2.13, 34.72], [-6.76, 0.33, 31.6], [-7.82, 2.13, 30.25], [-5.7, 2.13, 28.89], [-6.79, 0.33, 25.85], [-7.85, 2.14, 24.49], [-5.72, 2.12, 23.15], [-3.55, 2.13, 43.23], [-4.61, 0.33, 41.86], [-2.49, 0.32, 40.51], [-3.57, 2.13, 37.42], [-4.63, 0.33, 36.07], [-2.51, 0.33, 34.72], [-3.57, 2.13, 31.6], [-4.63, 0.33, 30.25], [-2.51, 0.33, 28.89], [-3.59, 2.14, 25.85], [-4.66, 0.33, 24.5], [-2.54, 0.35, 23.11]], "largest_force_eV_per_A": 0.143}, "run_times": ["structure search with the learned potential PET-MAD and D3 (158 atoms): 526 s on 16 vCPUs (AMD EPYC).", "r²SCAN+rVV10 potentials and edges of a bulk crystal in our DFT code, 2 runs (2 to 3 atoms): 4 to 5 s each on 16 vCPUs (AMD EPYC).", "HSE06 band edges of a bulk crystal in our DFT code, 2 runs (2 to 3 atoms): 5 to 6 s each on 16 vCPUs (AMD EPYC).", "r²SCAN+rVV10 relaxation of a slab in our DFT code, 3 runs (48 to 158 atoms): 39 to 355 s each on 16 vCPUs (AMD EPYC).", "r²SCAN+rVV10 single point of a slab in our DFT code, 3 runs (48 to 158 atoms): 35 to 162 s each on 16 vCPUs (AMD EPYC, Intel Xeon)."]}